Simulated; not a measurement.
{"formula": "Sc5Ga2As2", "space_group": "Cmce", "property": "orbital make-up of the electronic states", "method": {"name": "r²SCAN, with Löwdin's projections of the states", "program": "our DFT code", "known_error": "In our tests on 61 crystals, our DFT code and VASP agreed within 0.05 eV on a centre and 1 point on a share nine times in ten, but another choice of orbitals often changes a share by 10 to 60% of itself, and typically moves a centre by 0.1 eV, or by 0.3 for an early metal's d and 0.7 for a metal's p."}, "notes": ["Our DFT code projects the states on free atoms' orbitals, made orthogonal by Löwdin's method, and our own script averages over energy, so counts and shares are approximate.", "A shell's centre is the mean energy of the middle 80% of its filled states, over all its element's atoms, and its marks are the means around their 10% and 90% points. Its count includes its share of the bonds, so a formally empty shell has one too.", "Energies are from the Fermi level, and states are counted down to −17 eV. A shell may have gaps between its marks, so its centre is a mean and needn't be a level. Weight in a distant band can pull a mark far out, and the centre too.", "Densities of states are of both spins, and are converged to about 5%, except beside narrow peaks and in dips. Those at the Fermi level are averaged over about 0.1 eV, so beside a steep edge they take in its tail.", "The rest of the states lies in shells that aren't named, such as most elements' outer s, or in no orbital, as between the atoms. Most metals' empty p shells aren't projected on, so their neighbours' counts and shares take in part of that weight.", "The d shell of Sc is wide enough to take in part of the neighbours' states, so its weight in the filled states and at the Fermi level can be too high."], "caution": "The crystal's structure or ground state is in some doubt; see the notes after the results.", "values": {"filled_shells": {"Sc 3d": {"electrons_per_atom": 1.8, "centre_eV": -2.09, "lower_mark_eV": -6.0, "upper_mark_eV": -0.5}, "Ga 4s": {"electrons_per_atom": 1.2, "centre_eV": -6.66, "lower_mark_eV": -8.1, "upper_mark_eV": -3.8}, "Ga 4p": {"electrons_per_atom": 2.7, "centre_eV": -2.1, "lower_mark_eV": -5.5, "upper_mark_eV": -0.8}, "As 4s": {"electrons_per_atom": 1.6, "centre_eV": -11.37, "lower_mark_eV": -11.8, "upper_mark_eV": -9.9}, "As 4p": {"electrons_per_atom": 4.1, "centre_eV": -3.34, "lower_mark_eV": -4.6, "upper_mark_eV": -1.8}}, "states_at_the_fermi_level_per_eV_per_atom": 0.54, "mean_states_per_eV_per_atom_in_ranges_from_the_fermi_level": {"−1.5 to 0 eV": 0.53, "−0.3 to 0 eV": 0.34, "0 to 0.3 eV": 1.02, "0 to 1.5 eV": 0.79}, "shares_at_the_fermi_level_percent": {"Sc 3d": 87, "Ga 4p": 5, "As 4p": 1, "the rest": 6}, "states_at_the_fermi_level_per_eV_per_atom_of_its_element": {"Sc 3d": 0.86, "Ga 4s": 0.007, "Ga 4p": 0.11, "As 4s": 0.004, "As 4p": 0.028}}, "structure": {"cell": {"a": 13.852, "b": 7.206, "c": 7.217}, "sites": [["Sc", "4a", 0, 0, 0], ["Sc", "16g", 0.1376, 0.1698, 0.3346], ["Ga", "8f", 0, 0.1264, 0.6259], ["As", "8d", 0.202, 0, 0]], "relaxed_in": "r²SCAN", "starting_structure": "a guess, made by putting other elements into another crystal's structure, and relaxing or resizing it with learned potentials"}, "ground_state": {"method": "r²SCAN", "program": "our DFT code", "energy_above_hull_meV_per_atom": 0, "magnetic_order": "ferromagnetic", "kind_of_order_is_decided_in_this_method": false}, "notes_on_the_results": {"notes": ["Within 1.5 eV of the Fermi level the density of states, per eV and atom and averaged over about 0.1 eV, is highest (1.10) at +0.20 eV. It stays above half of that from +0.03 to +0.72 eV. Within 1.5 eV of the Fermi level it is lowest (0.027) at −0.45 eV.", "The remaining notes are on the crystal's structure and ground state.", "The magnetic order is undecided, since the lowest states are too close to rank with confidence. DFT often gives a metal weak moments that the real one lacks, so this one's may not be real."]}, "run_times": {"this_property": ["Our DFT code, r²SCAN single point with density of states (18 atoms, 180 k-points, 1,089-point k-mesh for the density of states, spin-polarised): 2.5 min on 16 vCPUs (AMD EPYC)."]}}